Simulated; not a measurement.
{"material": "P6₃/mmc Lu(10-10) on Pm-3m SrMnO₃(100)", "family": "metals on semiconductors and insulators", "design": {"substrate": "SrMnO3", "film": "Lu", "fit": 1}, "method": "Our DFT code. r²SCAN+rVV10 with PAW at 480 eV and a dipole correction, on two stoichiometric slabs that meet at one interface, in vacuum. A metal's slab is about 12 Å thick, and another's about 18 to 22 Å, or less in the densest crystals. The learned potential PET-MAD, with D3, thins the strained film, relaxes each slab's far face, and searches the placings of a few stored endings. It moves a magnetic metal, and some other magnets, only as a whole, and those thin as a usual metal does. For up to three pairs of endings, DFT then relaxes up to 6 Å on each side of the interface, with the rest of the film rigid, and the same atoms of each slab alone. The values are those of the pair with the highest work of separation less the cost of its two cuts, which is the potential's less what the bare slabs gain in DFT. Band edges are the unstrained bulk crystals' in HSE06, plus spin–orbit shifts from r²SCAN in VASP where an element is as heavy as Cu (in a magnet, only with Se, Br, Te or I). They are lined up by the atoms' potentials in each slab's middle, and followed to the interface along any field there. Where a metal's carriers enter r²SCAN's own bands, they are read just behind the relaxed atoms. The crystals were relaxed once beforehand in VASP's r²SCAN+rVV10, and PET-MAD ranked their faces.", "check_against_measurements": {"summary": "The barriers were compared with published measurements on 249 pairs, whatever face was measured and with a pair's two barriers related by its measured gap, and were 0.45 eV off for electrons and 0.53 for holes (root mean square), with the largest misses on wide gaps. Their differences between two substrates under one metal beat predicting none, though for electrons only narrowly without the gaps of over 5 eV, but those between two metals on one substrate didn't: they were 0.44 eV off against 0.38, though 70% of those measured at 0.2 eV or more had the right sign. The works were compared with those of 62 pairs, mostly from liquid drops on ceramics or glass and then raised by 28% (the median by which the solid metals' calculated surface energies exceed their liquids' measured surface tensions), and were 0.76 J/m² too high on average, most of all on nitrides, SiC and diamond, and their differences were worse than predicting none (1.04 against 0.54 J/m²). The dipole is unchecked. Where two metals' barriers were calculated to differ by 0.65 eV or more, the measured difference was typically a third of that, so a ranking of metals is the calculation's, and may not hold in real contacts. The 25 electron barriers that were calculated at 0.6 eV or less, with 1.5 eV or more for holes, were 0.5 eV too low on average. About a fifth of the library was added after this comparison: most of its magnets, ordered alloys and semimetals, every crystal of over 24 atoms, and those with Pr, Nd or a noble gas. Eleven electron barriers with those metals, seven of them Cr's, were then 0.77 eV off, or 0.43 without Cr on BN, which was 2.2 eV too low. Three more were stopped unfinished.", "properties": {"electron barrier": {"bar": "missed, with an error in a change of substrate of 0.63 eV, against a bar of 0.40 and 1.31 for predicting no change", "least_change_taken_as_resolved": "0.65 eV"}, "hole barrier": {"bar": "missed, with an error in a change of substrate of 0.80 eV, against a bar of 0.40 and 1.71 for predicting no change", "least_change_taken_as_resolved": "0.8 eV"}}, "failed": {"a barrier's change between two metals on one substrate": "an error of 0.44 eV, against a bar of 0.40 and 0.38 for predicting no change", "work of separation": "an error in a change of 1.04 J/m², against a bar of 0.45 and 0.54 for predicting no change"}}, "known_limit": "Against measurements of liquid metals on crystals with a gap, this method's works of separation did worse than predicting no change. They are those of ideal, clean faces, and can be many times the measured ones, above all on diamond, SiC and nitrides. Where our DFT code holds a lanthanide's 4f shell in the core, it uses pslibrary's PAW files with an added f projector. That projector was set by agreement with VASP, so a repeat in VASP isn't wholly independent. Our DFT code often warns that a k-mesh, which is shifted off Γ, lacks the crystal's symmetry. For 107 bulk crystals with that warning, the HSE06 gaps were within 0.1 eV of VASP's. Its effect on the slabs is untested.", "no_result": "The electrons did not reach self-consistency.", "run_times": ["structure search with the learned potential PET-MAD and D3 (144 atoms): 649 s on 16 vCPUs (AMD EPYC).", "r²SCAN+rVV10 potentials and edges of a bulk crystal in our DFT code (10 atoms): 9 s on 16 vCPUs (AMD EPYC).", "HSE06 band edges of a bulk crystal in our DFT code (10 atoms): 10 s on 16 vCPUs (AMD EPYC).", "r²SCAN+rVV10 relaxation of a slab in our DFT code, 3 runs (24 to 144 atoms): 156 to 19,152 s each on 16 vCPUs (AMD EPYC, Intel Xeon).", "a step, with no result: 18,244 s on 16 vCPUs (Intel Xeon).", "r²SCAN+rVV10 single point of a slab in our DFT code (24 atoms): 66 s on 16 vCPUs (Intel Xeon).", "r²SCAN+rVV10 relaxation of a slab in our DFT code, 3 runs (120 atoms): 1,682 to 2,157 s each on 16 vCPUs (Intel Xeon).", "r²SCAN+rVV10 single point of a slab in our DFT code (120 atoms): 271 s on 60 vCPUs (Intel Xeon)."]}